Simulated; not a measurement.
{"formula": "La2Ni9Ga", "space_group": "Cmmm", "property": "orbital make-up of the electronic states", "method": {"name": "r²SCAN, with Löwdin's projections of the states", "program": "our DFT code", "known_error": "In our tests on 61 crystals, our DFT code and VASP agreed within 0.05 eV on a centre and 1 point on a share nine times in ten, but another choice of orbitals often changes a share by 10 to 60% of itself, and typically moves a centre by 0.1 eV, or by 0.3 for an early metal's d and 0.7 for a metal's p."}, "notes": ["Our DFT code projects the states on free atoms' orbitals, made orthogonal by Löwdin's method, and our own script averages over energy, so counts and shares are approximate.", "A shell's centre is the mean energy of the middle 80% of its filled states, over all its element's atoms, and its marks are the means around their 10% and 90% points. Its count includes its share of the bonds, so a formally empty shell has one too.", "Energies are from the Fermi level, and states are counted down to −12 eV, or −17 for La 5d, Ga 4s and Ga 4p. A shell may have gaps between its marks, so its centre is a mean and needn't be a level. Weight in a distant band can pull a mark far out, and the centre too.", "Densities of states are of both spins, and are converged to about 5%, except beside narrow peaks and in dips. Those at the Fermi level are averaged over about 0.1 eV, so beside a steep edge they take in its tail.", "The rest of the states lies in shells that aren't named, such as most elements' outer s, or in no orbital, as between the atoms. Most metals' empty p shells aren't projected on, so their neighbours' counts and shares take in part of that weight.", "The d shell of La is wide enough to take in part of the neighbours' states, so its weight in the filled states and at the Fermi level can be too high.", "The f shell of La is empty in the free atom, so its count is mixed in from other states, and its weight in the filled states and at the Fermi level depends much on the projection."], "caution": "The crystal's structure or ground state is in some doubt; see the notes after the results.", "values": {"filled_shells": {"La 5d": {"electrons_per_atom": 2.5, "centre_eV": -2.84, "lower_mark_eV": -5.4, "upper_mark_eV": -0.8}, "La 4f": {"electrons_per_atom": 0.3, "centre_eV": -1.82, "lower_mark_eV": -3.5, "upper_mark_eV": -0.5}, "Ni 3d": {"electrons_per_atom": 8.8, "centre_eV": -1.8, "lower_mark_eV": -3.3, "upper_mark_eV": -0.6}, "Ga 4s": {"electrons_per_atom": 1.3, "centre_eV": -7.33, "lower_mark_eV": -8.5, "upper_mark_eV": -3.0}, "Ga 4p": {"electrons_per_atom": 2.5, "centre_eV": -3.43, "lower_mark_eV": -6.7, "upper_mark_eV": -1.0}}, "states_at_the_fermi_level_per_eV_per_atom": 0.71, "mean_states_per_eV_per_atom_in_ranges_from_the_fermi_level": {"−1.5 to 0 eV": 2.03, "−0.3 to 0 eV": 0.81, "0 to 0.3 eV": 0.66, "0 to 1.5 eV": 0.59}, "shares_at_the_fermi_level_percent": {"Ni 3d": 75, "La 5d": 8, "Ga 4p": 4, "La 4f": 1, "the rest": 11}, "states_at_the_fermi_level_per_eV_per_atom_of_its_element": {"La 5d": 0.34, "La 4f": 0.047, "Ni 3d": 0.71, "Ga 4s": 0.034, "Ga 4p": 0.36}}, "structure": {"cell": {"a": 5.017, "b": 8.56, "c": 7.974}, "sites": [["La", "4k", 0, 0, 0.2374], ["Ni", "2b", 0.5, 0, 0], ["Ni", "4e", 0.25, 0.25, 0], ["Ni", "4f", 0.25, 0.25, 0.5], ["Ni", "8n", 0, 0.3306, 0.2485], ["Ga", "2c", 0.5, 0, 0.5]], "relaxed_in": "r²SCAN", "starting_structure": "a guess, made by putting other elements into another crystal's structure, and relaxing or resizing it with learned potentials"}, "ground_state": {"method": "r²SCAN", "program": "our DFT code", "energy_above_hull_meV_per_atom": 5, "magnetic_order": "ferromagnetic"}, "notes_on_the_results": {"notes": ["Within 1.5 eV of the Fermi level the density of states, per eV and atom and averaged over about 0.1 eV, is highest (3.32) at −0.90 eV. Within 1.5 eV of the Fermi level it is lowest (0.40) at +0.55 eV.", "The remaining notes are on the crystal's structure and ground state.", "DFT often gives a metal weak moments that the real one lacks, so this one's may not be real."]}, "run_times": {"this_property": ["Our DFT code, r²SCAN single point with density of states (12 atoms, 320 k-points, 2,025-point k-mesh for the density of states, spin-polarised): 78 s on 16 vCPUs (AMD EPYC)."]}}